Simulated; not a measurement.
{"material": "amorphous Ge₂₈As₁₈Si₁₁Se₄₃", "family": "chalcogenide glasses", "design": {"Ge": 28, "As": 18, "Sb": 0, "Si": 11, "Ga": 0, "chalcogens": {"Se": 100}}, "nominal_atomic_percent": {"Ge": 28, "As": 18, "Si": 11, "Se": 43.0}, "method": "One small cell of this glass, which a learned potential quenched from the melt. r²SCAN-D3 in the DFT code relaxed the atoms without spin, in a cell whose volume the potential had set, and HSE06 was run on the result. A gap lies between a cell's highest filled and lowest empty levels at Γ. The gap without tail states leaves about four orbitals per hundred atoms out of each band. The formation energy is from the elements' crystals, with no correction. The quench is many orders of magnitude faster than any real melt's, and the glass has no hydrogen or pores, so a deposited film may be denser or lighter. This composition may crystallise or unmix when it is really melted. In tests r²SCAN-D3 lowered the potential's resting cells by 20 to 75 meV/atom, so the potential's structures are approximate.", "check_against_measurements": "None of these values has been checked against measurements.", "atoms_in_the_cell": {"As": 14, "Ge": 22, "Se": 34, "Si": 9}, "shows_crystalline_order": false, "formation_energy_ev_per_atom": -0.139, "r2scan_gap_ev": 1.192, "r2scan_gap_without_tail_states_ev": 1.695, "hse06_gap_ev": 1.612, "hse06_gap_without_tail_states_ev": 2.112, "relaxation": {"converged": true, "steps": 18, "energy_change_ev": -2.049, "largest_force_left_ev_per_angstrom": 0.047}, "structure_from_the_learned_potential": {"cubic_cell_side_angstrom": 13.022, "positions_angstrom": {"As": [[3.02, 10.516, 6.56], [7.537, 5.871, 6.715], [10.563, 8.786, 6.793], [9.25, 2.375, 2.7], [7.029, 9.663, 5.501], [9.378, 2.704, 10.608], [7.088, 8.818, 9.193], [6.201, 3.862, 3.456], [6.508, 5.241, 8.888], [7.814, 2.445, 4.718], [11.151, 9.278, 9.176], [1.181, 8.912, 6.174], [12.329, 7.068, 9.303], [9.704, 4.932, 7.337]], "Ge": [[3.01, 9.161, 2.713], [4.303, 6.67, 5.808], [8.323, 1.635, 8.598], [2.641, 1.728, 4.475], [11.549, 6.519, 7.029], [0.167, 9.149, 0.44], [6.041, 7.806, 4.224], [8.813, 4.865, 9.613], [0.387, 5.061, 5.928], [6.032, 2.824, 8.209], [0.655, 1.652, 8.556], [7.569, 6.021, 3.422], [10.28, 11.105, 0.474], [9.953, 12.836, 2.553], [6.747, 13.013, 4.883], [9.811, 2.513, 6.725], [3.105, 11.222, 4.163], [8.886, 10.22, 3.959], [1.502, 7.501, 8.276], [10.036, 8.419, 2.408], [4.628, 0.232, 10.754], [8.19, 8.242, 7.087]], "Se": [[12.437, 2.778, 6.684], [2.537, 9.657, 0.162], [10.475, 11.869, 4.711], [3.134, 8.22, 9.882], [7.661, 3.002, 12.28], [3.63, 2.406, 0.659], [2.165, 5.289, 7.637], [1.263, 3.726, 11.445], [5.125, 11.987, 8.794], [2.245, 12.971, 11.119], [7.611, 11.956, 2.648], [0.059, 1.166, 0.829], [1.153, 4.681, 2.131], [5.321, 8.83, 2.226], [5.746, 12.366, 12.684], [9.412, 12.887, 12.063], [2.82, 1.246, 7.002], [12.455, 9.002, 2.667], [9.508, 6.515, 11.169], [8.79, 12.289, 8.113], [12.82, 12.387, 7.936], [11.067, 4.428, 0.129], [3.894, 6.079, 12.841], [8.364, 9.524, 12.452], [2.212, 7.341, 4.553], [4.53, 0.145, 3.662], [12.191, 10.731, 12.067], [11.416, 2.946, 3.578], [1.018, 12.567, 4.317], [4.894, 2.547, 10.324], [7.775, 6.052, 1.045], [0.248, 7.032, 12.386], [4.489, 4.267, 5.063], [9.859, 6.506, 3.982]], "Si": [[7.617, 11.597, 11.635], [2.421, 7.627, 11.991], [1.801, 1.745, 12.454], [12.437, 3.262, 1.565], [9.114, 8.614, 10.365], [8.907, 4.057, 0.871], [2.475, 4.345, 0.271], [1.554, 12.403, 6.572], [7.207, 11.228, 9.348]]}}, "structure_relaxed_by_dft": {"cubic_cell_side_angstrom": 13.022, "positions_angstrom": {"As": [[3.177, 10.336, 6.523], [7.578, 5.997, 6.553], [10.594, 8.826, 6.868], [9.475, 2.383, 2.731], [7.027, 9.699, 5.27], [9.485, 2.785, 10.48], [7.019, 8.978, 8.979], [6.475, 3.915, 3.71], [6.416, 5.13, 8.572], [8.172, 2.4, 4.848], [11.082, 9.191, 9.283], [1.239, 8.806, 6.527], [12.187, 6.936, 9.461], [9.736, 5.138, 7.319]], "Ge": [[3.208, 8.774, 2.524], [4.392, 6.714, 5.879], [8.147, 1.766, 8.618], [2.285, 1.347, 4.41], [11.713, 6.597, 7.029], [0.203, 9.306, 0.604], [5.937, 7.86, 4.077], [8.657, 4.873, 9.513], [0.621, 5.137, 5.887], [5.856, 2.676, 7.839], [0.184, 1.226, 8.588], [7.647, 6.117, 3.553], [10.232, 10.957, 0.426], [10.004, 12.859, 2.326], [7.568, 12.768, 5.042], [9.701, 2.714, 6.894], [2.96, 10.951, 4.077], [8.826, 10.177, 3.63], [1.42, 7.384, 8.611], [10.109, 8.352, 2.152], [4.656, 0.447, 10.593], [8.189, 8.373, 6.933]], "Se": [[11.961, 2.178, 6.592], [2.56, 9.865, 0.277], [10.086, 12.067, 4.75], [3.153, 8.27, 10.037], [7.822, 2.928, 12.25], [3.784, 2.568, 0.671], [1.886, 5.129, 7.99], [1.446, 3.915, 11.453], [5.133, 12.186, 8.642], [2.32, 0.087, 11.136], [7.625, 12.102, 2.469], [0.174, 1.291, 0.715], [1.222, 4.775, 2.15], [5.56, 9.071, 2.041], [5.7, 12.475, 12.517], [9.473, 12.81, 12.019], [2.361, 1.175, 7.111], [12.424, 9.156, 2.8], [9.131, 6.493, 11.179], [8.884, 12.46, 8.137], [12.928, 11.772, 8.12], [11.134, 4.552, 0.147], [3.966, 6.302, 0.119], [8.116, 9.521, 12.284], [1.981, 7.159, 4.959], [4.291, 12.962, 4.028], [12.251, 10.82, 12.163], [11.623, 3.015, 3.517], [0.781, 12.217, 4.427], [4.922, 2.72, 10.149], [7.665, 5.789, 1.139], [0.326, 7.207, 12.492], [4.524, 4.352, 4.959], [9.938, 6.637, 4.021]], "Si": [[7.583, 11.659, 11.521], [2.483, 7.784, 12.15], [1.974, 1.902, 12.439], [12.575, 3.374, 1.489], [8.942, 8.56, 10.256], [9.024, 3.993, 0.856], [2.591, 4.497, 0.323], [1.548, 12.082, 6.659], [7.19, 11.364, 9.222]]}}, "run_times": ["a learned potential's quench at 0.5 K/ps in LAMMPS, 4 melts to a run, 4 runs (400 atoms): 9,217 to 9,330 s each on 4 vCPUs (AMD EPYC).", "a learned potential's quench of 6 small cells in LAMMPS (79 atoms): 295 s on 4 vCPUs (AMD EPYC).", "r²SCAN-D3 relaxation, 6 runs (77 to 79 atoms): 155 to 299 s each on 16 vCPUs (AMD EPYC, Intel Xeon).", "r²SCAN-D3 single point, 6 runs (77 to 79 atoms): 8 to 15 s each on 16 vCPUs (AMD EPYC, Intel Xeon).", "HSE06 single point, 6 runs (77 to 79 atoms): 23 to 45 s each on 16 vCPUs (AMD EPYC, Intel Xeon)."]}